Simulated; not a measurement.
{"subject": "a clean grain boundary", "material": "RhAl (CsCl type)", "boundary": "Σ33 (714)[11-2] symmetric tilt boundary", "method": "Plane-wave PAW DFT in our DFT code, at 0 K, without vibrations or spin–orbit coupling. The cell is a periodic bicrystal of 132 atoms, with two equivalent boundaries about 13 Å apart. r²SCAN relaxed its atoms (to 0.01 eV/Å, from a shaken start in place of the program's test for saddles) and its third vector, with the other two held at r²SCAN's bulk lattice. The boundary's energy is the bicrystal's excess over the perfect crystal, on the same k-points in the plane. The work of separation is the energy to part one boundary into two faces in the same repeat, so it has no plastic work and no larger reconstruction. The faces are as the cut leaves them, and may keep part of the boundary. r²SCAN relaxed the faces on a coarser mesh, and their energy is on the bicrystal's. The values in PBEsol and RPBE are single points on r²SCAN's structures, scaled evenly to each method's own bulk volume. The bicrystal's mesh has 48 k-points, a Gaussian smearing of 0.15 eV is extrapolated to none, and the smooth cutoff's middle is 450 eV in r²SCAN, 450 eV in PBEsol and 450 eV in RPBE. The search for lower electronic states was on for these energies.", "search": "Potentials only proposed the structures. 497 trials, many with annealing, varied the grains' slide and the boundary's number of atoms, in one coincidence cell alone, at the crystal's own composition. Most ran on the learned potential NEP89, and the learned potential PET-MAD ranked the best. The first two searches, which were independent, ended on the same energy. r²SCAN relaxed 4 candidates, and this is the lowest that ended soundly, or the simplest within 0.003 J/m² plus 0.7% of it. The cut is the weakest that the potential found among 102 flat and wavy ones.", "lab_check": "Our energies of conducting compounds' boundaries have no lab check, as we found no usable measurement.", "our_tests": "These are of samples from all our crystals. Of 62 boundaries searched again, about three times as long and from other seeds, 4 fell by 3 to 5% in energy and no other by over 1%. In 30, grains 1.7 times as thick changed the energy by 1.3% on average (at most 6.5%), and the excess volume by 0.03 Å (10% of its mean). Relaxing 13 again, with no symmetry and the program's own tolerances and test for saddles, left 12 within 0.5%, while one grain of the other transformed. On six, VASP's r²SCAN was within 3% of our DFT code's in the work of separation, and in the energy within 4%, or 0.003 J/m² for a twin of 0.02.", "doubts": ["Its work of separation is an upper bound, as a larger repeat or a further search may find a weaker cut."], "geometry": {"relation": "The upper grain is the lower one turned by 180° about the boundary's normal.", "disorientation_deg": 33.6, "lower_grain's_directions": {"x": "[11-2]", "y": "[-131]"}, "r²SCAN_lattice_constants_A": [2.979, 2.979, 2.979], "in_series": ["symmetric tilt about [11-2], at 117.0° (the tilt angle, which is 0° on (1-10))"]}, "boundary_energy_J_m2": {"r²SCAN": 1.673, "PBEsol": 1.627, "RPBE": 1.414}, "work_of_separation_J_m2": {"r²SCAN": 2.95, "PBEsol": 3.17, "RPBE": 2.4}, "agreement": "The methods agree on the sign of the boundary's energy, and span 15% of r²SCAN's value. The methods agree on the sign of the work of separation, and span 26% of r²SCAN's value.", "r²SCAN_form": {"about": "A bond joins unlike atoms within 3.22 Å, so any between like atoms go uncounted. An atom is disturbed if its nearest shells, of twelve or more atoms, lie, as a root mean square, over a tenth of the shortest bond from their places in either grain. A hole's radius is the distance from its middle to the nearest nucleus. Counts are for one boundary.", "excess_volume_A3_per_A2": 0.46, "repeat_in_coincidence_cells": 1, "repeat's_area_A2": 72.1, "the_boundary's_plane_is": "no mirror or glide plane", "disturbed_atoms_per_nm2": 38.8, "net_bonds_missing_per_nm2": 13.9, "bonds_cut_in_separation_per_nm2": 25.0, "shortest_distances_A": {"bicrystal": {"Al–Al": 2.59, "Al–Rh": 2.39, "Rh–Rh": 2.59}, "bulk": {"Al–Al": 2.98, "Al–Rh": 2.58, "Rh–Rh": 2.98}}, "roomiest_hole's_radius_A": {"bicrystal": 2.21, "bulk": 1.67}}, "r²SCAN_sites": {"about": "The 12 most disturbed of the boundary's unlike sites, and then the bulk's.", "columns": ["element", "height_over_the_boundary_A", "in_each_repeat", "bonds", "shortest_bond_A", "mean_bond_A", "voronoi_volume_A3", "bader_charge_e"], "rows": [["Al", -0.16, 1, 6, 2.39, 2.47, 13.1, 2.0], ["Rh", -0.15, 1, 6, 2.39, 2.47, 13.0, -2.43], ["Al", 1.09, 1, 6, 2.49, 2.63, 14.7, 1.78], ["Rh", -0.17, 1, 7, 2.54, 2.59, 14.5, -2.08], ["Rh", 1.09, 1, 6, 2.46, 2.57, 14.2, -1.93], ["Al", -0.36, 1, 8, 2.63, 2.79, 17.0, 1.75], ["Al", -0.14, 1, 7, 2.54, 2.64, 14.9, 1.9], ["Al", -0.18, 1, 9, 2.59, 2.78, 15.7, 1.82], ["Rh", -0.35, 1, 9, 2.59, 2.74, 15.3, -2.02], ["Rh", -0.8, 1, 8, 2.52, 2.7, 15.8, -1.86], ["Al", 1.22, 1, 7, 2.47, 2.66, 15.2, 1.88], ["Rh", -1.49, 1, 6, 2.44, 2.58, 14.0, -1.69], ["Rh", "bulk", null, 8, 2.58, 2.58, 13.2, -2.15], ["Al", "bulk", null, 8, 2.58, 2.58, 13.2, 2.15]]}, "r²SCAN_other_forms": [{"repeat_in_coincidence_cells": 1, "boundary_energy_J_m2": 1.85, "excess_volume_A3_per_A2": 0.47}], "r²SCAN_structure": {"about": "The relaxed bicrystal, in Cartesian Å. One boundary lies at z = 12.56, and the other at about 0.", "cell": [[7.296, 0.0, 0.0], [0.0, 9.879, 0.0], [0.0, 0.0, 25.111]], "atoms": ["Al 4.67 1.92 1.09", "Rh 4.77 6.76 1.09", "Al 5.78 4.46 1.22", "Rh 5.91 9.50 1.31", "Al 7.18 7.32 1.76", "Rh 7.16 2.34 1.80", "Al 1.16 0.02 2.03", "Rh 1.12 4.92 2.13", "Al 2.34 2.73 2.33", "Rh 2.33 7.64 2.40", "Al 3.51 5.38 2.71", "Rh 3.52 0.51 2.79", "Al 4.73 8.13 3.14", "Rh 4.74 3.19 3.23", "Al 5.97 0.92 3.52", "Rh 5.95 5.87 3.58", "Rh 7.18 8.58 3.91", "Al 7.20 3.65 3.93", "Al 1.12 6.32 4.22", "Rh 1.13 1.36 4.27", "Al 2.33 8.99 4.59", "Rh 2.35 4.05 4.65", "Al 3.55 1.80 4.99", "Rh 3.54 6.76 5.01", "Rh 4.77 9.45 5.36", "Al 4.77 4.52 5.39", "Al 5.98 7.20 5.73", "Rh 6.00 2.25 5.76", "Rh 7.20 4.96 6.10", "Al 7.21 0.01 6.10", "Rh 1.12 7.65 6.45", "Al 1.14 2.70 6.46", "Al 2.35 5.39 6.81", "Rh 2.36 0.46 6.82", "Rh 3.58 3.15 7.20", "Al 3.57 8.10 7.21", "Rh 4.77 5.85 7.58", "Al 4.80 0.92 7.60", "Rh 5.99 8.54 7.92", "Al 5.99 3.59 7.98", "Al 7.19 6.26 8.27", "Rh 7.23 1.33 8.28", "Rh 1.14 4.05 8.61", "Al 1.15 9.00 8.66", "Rh 2.36 6.73 8.97", "Al 2.40 1.79 9.02", "Rh 3.61 9.43 9.41", "Al 3.60 4.51 9.48", "Rh 4.81 2.23 9.81", "Al 4.76 7.17 9.91", "Rh 5.99 4.96 10.14", "Al 5.98 0.00 10.19", "Rh 7.22 7.60 10.40", "Al 7.24 2.61 10.45", "Rh 1.23 0.44 10.83", "Al 1.21 5.42 10.84", "Rh 2.38 3.12 11.07", "Al 2.40 8.06 11.07", "Rh 3.52 5.81 11.76", "Al 3.50 0.99 12.20", "Rh 4.71 8.49 12.21", "Al 4.79 3.57 12.38", "Rh 6.10 1.30 12.39", "Al 7.26 8.91 12.39", "Rh 0.04 4.00 12.40", "Al 6.11 6.23 12.41", "Al 2.62 7.95 13.65", "Rh 2.53 3.11 13.65", "Al 1.52 5.42 13.78", "Rh 1.38 0.37 13.87", "Al 0.11 2.56 14.31", "Rh 0.14 7.54 14.36", "Al 6.13 9.86 14.59", "Rh 6.17 4.96 14.68", "Al 4.96 7.15 14.88", "Rh 4.97 2.23 14.95", "Al 3.79 4.50 15.26", "Rh 3.78 9.37 15.34", "Al 2.57 1.75 15.69", "Rh 2.55 6.69 15.78", "Al 1.33 8.96 16.07", "Rh 1.34 4.01 16.13", "Rh 0.11 1.30 16.47", "Al 0.10 6.23 16.48", "Al 6.17 3.56 16.78", "Rh 6.17 8.52 16.83", "Al 4.96 0.89 17.14", "Rh 4.95 5.82 17.20", "Al 3.74 8.08 17.54", "Rh 3.76 3.12 17.56", "Rh 2.53 0.43 17.92", "Al 2.53 5.36 17.95", "Al 1.32 2.68 18.28", "Rh 1.30 7.63 18.31", "Rh 0.10 4.92 18.65", "Al 0.09 9.87 18.66", "Rh 6.18 2.22 19.01", "Al 6.16 7.18 19.01", "Al 4.95 4.49 19.36", "Rh 4.94 9.42 19.38", "Rh 3.72 6.73 19.76", "Al 3.72 1.77 19.76", "Rh 2.53 4.03 20.14", "Al 2.50 8.96 20.15", "Rh 1.31 1.34 20.48", "Al 1.31 6.29 20.54", "Al 0.10 3.62 20.83", "Rh 0.06 8.54 20.84", "Rh 6.16 5.83 21.16", "Al 6.15 0.88 21.21", "Rh 4.94 3.15 21.53", "Al 4.90 8.09 21.58", "Rh 3.68 0.45 21.96", "Al 3.70 5.37 22.03", "Rh 2.48 7.64 22.37", "Al 2.53 2.71 22.46", "Rh 1.30 4.92 22.69", "Al 1.32 9.88 22.75", "Rh 0.07 2.28 22.95", "Al 0.05 7.27 23.01", "Rh 6.06 9.44 23.39", "Al 6.08 4.46 23.39", "Rh 4.91 6.76 23.62", "Al 4.90 1.82 23.63", "Rh 3.78 4.07 24.32", "Al 3.80 8.89 24.75", "Rh 2.59 1.39 24.77", "Al 2.51 6.31 24.93", "Rh 1.20 8.58 24.94", "Al 0.04 0.96 24.95", "Rh 7.25 5.88 24.96", "Al 1.19 3.65 24.97"]}, "run_times": ["search for the boundary's low forms, on the learned potential NEP89 (in LAMMPS) and the learned potential PET-MAD, 2 runs: 503 to 532 s each on 16 vCPUs (AMD EPYC).", "r²SCAN relaxation of the bulk, in our DFT code (2 atoms): 17 s on 16 vCPUs (AMD EPYC).", "r²SCAN relaxation of one form of the boundary, with single points of it and of the perfect crystal, in our DFT code, 4 runs (132 atoms): 273 to 437 s each on 32 vCPUs (AMD EPYC).", "r²SCAN single points of the bicrystal and the perfect crystal, in our DFT code, 2 runs (132 atoms): 899 to 1,067 s each on 32 vCPUs (AMD EPYC, Intel Xeon).", "search for the weakest cut, on the learned potential PET-MAD (132 atoms): 81 s on 16 vCPUs (Intel Xeon).", "r²SCAN relaxation and single point of the cleaved cell, in our DFT code (132 atoms): 818 s on 32 vCPUs (AMD EPYC).", "PBEsol relaxation of the bulk, in our DFT code (2 atoms): 13 s on 16 vCPUs (AMD EPYC).", "PBEsol single points of the bicrystal and the perfect crystal, in our DFT code (132 atoms): 306 s on 32 vCPUs (AMD EPYC).", "PBEsol single point of the cleaved cell, in our DFT code (132 atoms): 307 s on 32 vCPUs (AMD EPYC).", "RPBE relaxation of the bulk, in our DFT code (2 atoms): 14 s on 16 vCPUs (AMD EPYC).", "RPBE single points of the bicrystal and the perfect crystal, in our DFT code (132 atoms): 874 s on 32 vCPUs (Intel Xeon).", "RPBE single point of the cleaved cell, in our DFT code (132 atoms): 347 s on 32 vCPUs (AMD EPYC)."]}